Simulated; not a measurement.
{"series": "Solutes and the host's own atoms diffusing along the Σ3 (112)[1-10] symmetric tilt boundary of Rh (fcc)", "what_changes": "the moving element", "about": "These values are gathered from the members' own records, and the series may have further members that aren't given here. A pair of members is compared in the methods that have both. The methods disagree on it if two put it in opposite orders, each by more than any stated margin, and it's otherwise too close to tell if one is within that margin. Signs are counted likewise. A percentage is null where the mean size is within the margin. Agreement between methods doesn't show that they're right.", "quantities": [{"quantity": "activation energy in the easiest direction, in eV", "methods_and_checks": [{"for": ["H", "B", "C", "N", "O", "F", "Mg", "Al", "Si", "P", "S", "Cl", "Ti", "Ni", "Cu", "Zn", "Mo", "Ru", "Rh's own atoms", "Ag", "Sn", "Ta", "W"], "about": "r²SCAN forms and saddles in the DFT code, from a learned potential's search, with the other methods as single points on those structures, scaled to their own lattices. They're at 0 K, with one defect in a small periodic cell. Each activation energy counts from the lowest state in its own cell, so a boundary that binds the mover can have a higher one than the crystal and still carry more. H, B, C, N and O were made to travel only as interstitials. This sort missed its lab check, of activation energies in metals. Differences between guests in one metal were off by 0.41 eV, or 148% of their measured size. Differences between metals' self-diffusion were off by 0.50 eV, or 54% of their measured size. Most guests' measurements are of the triple product, which includes segregation, and were compared with the route's top over the guest in the perfect crystal. The median of three of our higher-energy boundaries stood for a polycrystal. Each was taken in its easiest direction, though a real polycrystal needs the harder ones too."}, {"for": ["Mn", "Co"], "about": "r²SCAN forms and saddles in the DFT code, from a learned potential's search, with the other methods as single points on those structures, scaled to their own lattices. They're at 0 K, with one defect in a small periodic cell. Each activation energy counts from the lowest state in its own cell, so a boundary that binds the mover can have a higher one than the crystal and still carry more. H, B, C, N and O were made to travel only as interstitials. This sort missed its lab check, of activation energies in metals. Differences between guests in one metal were off by 0.41 eV, or 148% of their measured size. Differences between metals' self-diffusion were off by 0.50 eV, or 54% of their measured size. Most guests' measurements are of the triple product, which includes segregation, and were compared with the route's top over the guest in the perfect crystal. The median of three of our higher-energy boundaries stood for a polycrystal. Each was taken in its easiest direction, though a real polycrystal needs the harder ones too."}], "members": [{"member": "H", "r²SCAN": 0.09, "PBEsol": 0.03, "RPBE": 0.06}, {"member": "B", "r²SCAN": 1.05, "PBEsol": 1.18, "RPBE": 0.99}, {"member": "C", "r²SCAN": 0.47, "PBEsol": 0.56, "RPBE": 0.43}, {"member": "N", "r²SCAN": 0.44, "PBEsol": 0.39, "RPBE": 0.39}, {"member": "O", "r²SCAN": 0.57, "PBEsol": 0.45, "RPBE": 0.46}, {"member": "F", "r²SCAN": 0.9, "PBEsol": 0.79, "RPBE": 0.88}, {"member": "Mg", "r²SCAN": 2.49, "PBEsol": 2.74, "RPBE": 2.32}, {"member": "Al", "r²SCAN": 2.45, "PBEsol": 2.67, "RPBE": 2.24}, {"member": "Si", "r²SCAN": 1.78, "PBEsol": 1.94, "RPBE": 1.55}, {"member": "P", "r²SCAN": 1.18, "PBEsol": 1.27, "RPBE": 1.1}, {"member": "S", "r²SCAN": 0.75, "PBEsol": 0.86, "RPBE": 0.71}, {"member": "Cl", "r²SCAN": 1.42, "PBEsol": 1.33, "RPBE": 1.33}, {"member": "Ti", "r²SCAN": 2.64, "PBEsol": 2.82, "RPBE": 2.41}, {"member": "Mn", "r²SCAN": 2.45, "PBEsol": 2.7, "RPBE": 2.28}, {"member": "Co", "r²SCAN": 2.46, "PBEsol": 2.63, "RPBE": 2.25}, {"member": "Ni", "r²SCAN": 2.45, "PBEsol": 2.73, "RPBE": 2.29}, {"member": "Cu", "r²SCAN": 2.45, "PBEsol": 2.7, "RPBE": 2.23}, {"member": "Zn", "r²SCAN": 2.43, "PBEsol": 2.64, "RPBE": 2.2}, {"member": "Mo", "r²SCAN": 2.69, "PBEsol": 2.9, "RPBE": 2.53}, {"member": "Ru", "r²SCAN": 2.7, "PBEsol": 2.96, "RPBE": 2.52}, {"member": "Rh's own atoms", "r²SCAN": 2.25, "PBEsol": 2.48, "RPBE": 2.06}, {"member": "Ag", "r²SCAN": 2.43, "PBEsol": 2.67, "RPBE": 2.23}, {"member": "Sn", "r²SCAN": 2.41, "PBEsol": 2.57, "RPBE": 2.14}, {"member": "Ta", "r²SCAN": 2.65, "PBEsol": 2.85, "RPBE": 2.44}, {"member": "W", "r²SCAN": 2.87, "PBEsol": 3.03, "RPBE": 2.68}], "agreement": {"margin": 0.05, "PBEsol against r²SCAN": {"on_each_member's_sign": {"agree": 24, "disagree": 0, "too_close_to_tell": 1}, "on_each_pair's_order": {"agree": 259, "disagree": 2, "too_close_to_tell": 39}, "mean_difference": 0.137, "mean_absolute_difference_as_percent_of_the_mean_size": 9.2, "mean_absolute_difference_in_changes_between_members_as_percent_of_their_mean_size": 13.9}, "RPBE against r²SCAN": {"on_each_member's_sign": {"agree": 25, "disagree": 0}, "on_each_pair's_order": {"agree": 260, "disagree": 0, "too_close_to_tell": 40}, "mean_difference": -0.15, "mean_absolute_difference_as_percent_of_the_mean_size": 8.1, "mean_absolute_difference_in_changes_between_members_as_percent_of_their_mean_size": 8.9}}}, {"quantity": "segregation energy of the lowest state, in eV (negative where it's bound)", "methods_and_checks": [{"for": ["H", "B", "C", "N", "O", "F", "Mg", "Al", "Si", "P", "S", "Cl", "Ti", "Ni", "Cu", "Zn", "Mo", "Ru", "Ag", "Sn", "Ta", "W"], "about": "r²SCAN forms and saddles in the DFT code, from a learned potential's search, with the other methods as single points on those structures, scaled to their own lattices. They're at 0 K, with one defect in a small periodic cell. Each activation energy counts from the lowest state in its own cell, so a boundary that binds the mover can have a higher one than the crystal and still carry more. H, B, C, N and O were made to travel only as interstitials. This sort missed its lab check, of activation energies in metals. Differences between guests in one metal were off by 0.41 eV, or 148% of their measured size. Differences between metals' self-diffusion were off by 0.50 eV, or 54% of their measured size. Most guests' measurements are of the triple product, which includes segregation, and were compared with the route's top over the guest in the perfect crystal. The median of three of our higher-energy boundaries stood for a polycrystal. Each was taken in its easiest direction, though a real polycrystal needs the harder ones too."}, {"for": ["Mn", "Co"], "about": "r²SCAN forms and saddles in the DFT code, from a learned potential's search, with the other methods as single points on those structures, scaled to their own lattices. They're at 0 K, with one defect in a small periodic cell. Each activation energy counts from the lowest state in its own cell, so a boundary that binds the mover can have a higher one than the crystal and still carry more. H, B, C, N and O were made to travel only as interstitials. This sort missed its lab check, of activation energies in metals. Differences between guests in one metal were off by 0.41 eV, or 148% of their measured size. Differences between metals' self-diffusion were off by 0.50 eV, or 54% of their measured size. Most guests' measurements are of the triple product, which includes segregation, and were compared with the route's top over the guest in the perfect crystal. The median of three of our higher-energy boundaries stood for a polycrystal. Each was taken in its easiest direction, though a real polycrystal needs the harder ones too."}], "members": [{"member": "H", "r²SCAN": -0.28, "PBEsol": -0.25, "RPBE": -0.22}, {"member": "B", "r²SCAN": -1.08, "PBEsol": -1.25, "RPBE": -0.95}, {"member": "C", "r²SCAN": -0.46, "PBEsol": -0.55, "RPBE": -0.33}, {"member": "N", "r²SCAN": -0.78, "PBEsol": -0.74, "RPBE": -0.65}, {"member": "O", "r²SCAN": -0.99, "PBEsol": -1.14, "RPBE": -0.9}, {"member": "F", "r²SCAN": -1.04, "PBEsol": -1.03, "RPBE": -0.95}, {"member": "Mg", "r²SCAN": -0.16, "PBEsol": -0.23, "RPBE": -0.2}, {"member": "Al", "r²SCAN": -0.09, "PBEsol": -0.11, "RPBE": -0.09}, {"member": "Si", "r²SCAN": -0.41, "PBEsol": -0.42, "RPBE": -0.4}, {"member": "P", "r²SCAN": -1.41, "PBEsol": -1.27, "RPBE": -1.41}, {"member": "S", "r²SCAN": -1.24, "PBEsol": -1.32, "RPBE": -1.16}, {"member": "Cl", "r²SCAN": -1.13, "PBEsol": -1.1, "RPBE": -1.03}, {"member": "Ti", "r²SCAN": -0.09, "PBEsol": -0.09, "RPBE": -0.08}, {"member": "Mn", "r²SCAN": -0.07, "PBEsol": -0.02, "RPBE": -0.04}, {"member": "Co", "r²SCAN": -0.12, "PBEsol": -0.15, "RPBE": -0.11}, {"member": "Ni", "r²SCAN": -0.13, "PBEsol": -0.18, "RPBE": -0.13}, {"member": "Cu", "r²SCAN": -0.14, "PBEsol": -0.17, "RPBE": -0.12}, {"member": "Zn", "r²SCAN": -0.11, "PBEsol": -0.13, "RPBE": -0.09}, {"member": "Mo", "r²SCAN": -0.07, "PBEsol": -0.07, "RPBE": -0.06}, {"member": "Ru", "note": "For Ru in place of Rh, with one Rh vacancy, in the perfect crystal: the final single point at its highest point in any direction is magnetic, which lowers it by 0.15 eV in r²SCAN, and it wasn't relaxed in that state.", "r²SCAN": -0.02, "PBEsol": -0.02, "RPBE": -0.02}, {"member": "Ag", "r²SCAN": -0.37, "PBEsol": -0.36, "RPBE": -0.35}, {"member": "Sn", "r²SCAN": -0.3, "PBEsol": -0.37, "RPBE": -0.31}, {"member": "Ta", "r²SCAN": -0.1, "PBEsol": -0.11, "RPBE": -0.09}, {"member": "W", "r²SCAN": -0.06, "PBEsol": -0.07, "RPBE": -0.05}], "agreement": {"margin": 0.05, "PBEsol against r²SCAN": {"on_each_member's_sign": {"agree": 22, "disagree": 0, "too_close_to_tell": 2}, "on_each_pair's_order": {"agree": 219, "disagree": 0, "too_close_to_tell": 57}, "mean_difference": -0.0208, "mean_absolute_difference_as_percent_of_the_mean_size": 10.5, "mean_absolute_difference_in_changes_between_members_as_percent_of_their_mean_size": 14.5}, "RPBE against r²SCAN": {"on_each_member's_sign": {"agree": 21, "disagree": 0, "too_close_to_tell": 3}, "on_each_pair's_order": {"agree": 220, "disagree": 0, "too_close_to_tell": 56}, "mean_difference": 0.0379, "mean_absolute_difference_as_percent_of_the_mean_size": 9.5, "mean_absolute_difference_in_changes_between_members_as_percent_of_their_mean_size": 11.1}}}, {"quantity": "activation energy in the easiest direction less the perfect crystal's, in eV", "methods_and_checks": [{"for": ["H", "B", "C", "N", "O", "F", "Mg", "Al", "Si", "P", "S", "Cl", "Ti", "Ni", "Cu", "Zn", "Mo", "Ru", "Rh's own atoms", "Ag", "Sn", "Ta", "W"], "about": "r²SCAN forms and saddles in the DFT code, from a learned potential's search, with the other methods as single points on those structures, scaled to their own lattices. They're at 0 K, with one defect in a small periodic cell. Each activation energy counts from the lowest state in its own cell, so a boundary that binds the mover can have a higher one than the crystal and still carry more. H, B, C, N and O were made to travel only as interstitials. This sort missed its lab check, of activation energies in metals. Differences between guests in one metal were off by 0.41 eV, or 148% of their measured size. Differences between metals' self-diffusion were off by 0.50 eV, or 54% of their measured size. Most guests' measurements are of the triple product, which includes segregation, and were compared with the route's top over the guest in the perfect crystal. The median of three of our higher-energy boundaries stood for a polycrystal. Each was taken in its easiest direction, though a real polycrystal needs the harder ones too."}, {"for": ["Mn", "Co"], "about": "r²SCAN forms and saddles in the DFT code, from a learned potential's search, with the other methods as single points on those structures, scaled to their own lattices. They're at 0 K, with one defect in a small periodic cell. Each activation energy counts from the lowest state in its own cell, so a boundary that binds the mover can have a higher one than the crystal and still carry more. H, B, C, N and O were made to travel only as interstitials. This sort missed its lab check, of activation energies in metals. Differences between guests in one metal were off by 0.41 eV, or 148% of their measured size. Differences between metals' self-diffusion were off by 0.50 eV, or 54% of their measured size. Most guests' measurements are of the triple product, which includes segregation, and were compared with the route's top over the guest in the perfect crystal. The median of three of our higher-energy boundaries stood for a polycrystal. Each was taken in its easiest direction, though a real polycrystal needs the harder ones too."}], "members": [{"member": "H", "r²SCAN": -0.28, "PBEsol": -0.46, "RPBE": -0.31}, {"member": "B", "r²SCAN": -1.11, "PBEsol": -1.13, "RPBE": -1.05}, {"member": "C", "r²SCAN": -1.15, "PBEsol": -1.26, "RPBE": -1.11}, {"member": "N", "r²SCAN": -0.79, "PBEsol": -1.0, "RPBE": -0.74}, {"member": "O", "r²SCAN": -0.96, "PBEsol": -1.03, "RPBE": -0.87}, {"member": "F", "r²SCAN": -1.57, "PBEsol": -1.68, "RPBE": -1.45}, {"member": "Mg", "r²SCAN": -1.1, "PBEsol": -1.19, "RPBE": -0.99}, {"member": "Al", "r²SCAN": -1.02, "PBEsol": -1.14, "RPBE": -0.96}, {"member": "Si", "r²SCAN": -1.08, "PBEsol": -1.3, "RPBE": -1.07}, {"member": "P", "r²SCAN": -0.89, "PBEsol": -1.24, "RPBE": -0.8}, {"member": "S", "r²SCAN": -1.42, "PBEsol": -1.65, "RPBE": -1.37}, {"member": "Cl", "r²SCAN": -1.32, "PBEsol": -1.85, "RPBE": -1.27}, {"member": "Ti", "r²SCAN": -1.09, "PBEsol": -1.25, "RPBE": -1.05}, {"member": "Mn", "r²SCAN": -1.17, "PBEsol": -1.2, "RPBE": -1.05}, {"member": "Co", "r²SCAN": -0.98, "PBEsol": -1.16, "RPBE": -0.96}, {"member": "Ni", "r²SCAN": -0.99, "PBEsol": -1.04, "RPBE": -0.9}, {"member": "Cu", "r²SCAN": -0.99, "PBEsol": -1.09, "RPBE": -0.98}, {"member": "Zn", "r²SCAN": -1.05, "PBEsol": -1.17, "RPBE": -1.04}, {"member": "Mo", "r²SCAN": -1.24, "PBEsol": -1.33, "RPBE": -1.15}, {"member": "Ru", "note": "For Ru in place of Rh, with one Rh vacancy, in the perfect crystal: the final single point at its highest point in any direction is magnetic, which lowers it by 0.15 eV in r²SCAN, and it wasn't relaxed in that state.", "r²SCAN": -1.22, "PBEsol": -1.48, "RPBE": -1.23}, {"member": "Rh's own atoms", "r²SCAN": -1.45, "PBEsol": -1.6, "RPBE": -1.38}, {"member": "Ag", "r²SCAN": -1.02, "PBEsol": -1.15, "RPBE": -0.97}, {"member": "Sn", "r²SCAN": -1.01, "PBEsol": -1.18, "RPBE": -1.03}, {"member": "Ta", "r²SCAN": -1.07, "PBEsol": -1.2, "RPBE": -1.01}, {"member": "W", "r²SCAN": -1.31, "PBEsol": -1.41, "RPBE": -1.22}], "agreement": {"margin": 0.05, "PBEsol against r²SCAN": {"on_each_member's_sign": {"agree": 25, "disagree": 0}, "on_each_pair's_order": {"agree": 210, "disagree": 14, "too_close_to_tell": 76}, "mean_difference": -0.156, "mean_absolute_difference_as_percent_of_the_mean_size": 14.3, "mean_absolute_difference_in_changes_between_members_as_percent_of_their_mean_size": 42.3}, "RPBE against r²SCAN": {"on_each_member's_sign": {"agree": 25, "disagree": 0}, "on_each_pair's_order": {"agree": 233, "disagree": 0, "too_close_to_tell": 67}, "mean_difference": 0.0528, "mean_absolute_difference_as_percent_of_the_mean_size": 5.3, "mean_absolute_difference_in_changes_between_members_as_percent_of_their_mean_size": 18.9}}}, {"quantity": "activation energy of that mover's dilute flux in the easiest direction less the perfect crystal's, in eV (with the segregation energy counted)", "methods_and_checks": [{"for": ["H", "B", "C", "N", "O", "F", "Mg", "Al", "Si", "P", "S", "Cl", "Ti", "Ni", "Cu", "Zn", "Mo", "Ru", "Ag", "Sn", "Ta", "W"], "about": "r²SCAN forms and saddles in the DFT code, from a learned potential's search, with the other methods as single points on those structures, scaled to their own lattices. They're at 0 K, with one defect in a small periodic cell. Each activation energy counts from the lowest state in its own cell, so a boundary that binds the mover can have a higher one than the crystal and still carry more. H, B, C, N and O were made to travel only as interstitials. This sort missed its lab check, of activation energies in metals. Differences between guests in one metal were off by 0.41 eV, or 148% of their measured size. Differences between metals' self-diffusion were off by 0.50 eV, or 54% of their measured size. Most guests' measurements are of the triple product, which includes segregation, and were compared with the route's top over the guest in the perfect crystal. The median of three of our higher-energy boundaries stood for a polycrystal. Each was taken in its easiest direction, though a real polycrystal needs the harder ones too."}, {"for": ["Mn", "Co"], "about": "r²SCAN forms and saddles in the DFT code, from a learned potential's search, with the other methods as single points on those structures, scaled to their own lattices. They're at 0 K, with one defect in a small periodic cell. Each activation energy counts from the lowest state in its own cell, so a boundary that binds the mover can have a higher one than the crystal and still carry more. H, B, C, N and O were made to travel only as interstitials. This sort missed its lab check, of activation energies in metals. Differences between guests in one metal were off by 0.41 eV, or 148% of their measured size. Differences between metals' self-diffusion were off by 0.50 eV, or 54% of their measured size. Most guests' measurements are of the triple product, which includes segregation, and were compared with the route's top over the guest in the perfect crystal. The median of three of our higher-energy boundaries stood for a polycrystal. Each was taken in its easiest direction, though a real polycrystal needs the harder ones too."}], "members": [{"member": "H", "r²SCAN": -0.57, "PBEsol": -0.71, "RPBE": -0.53}, {"member": "B", "r²SCAN": -2.19, "PBEsol": -2.38, "RPBE": -2.0}, {"member": "C", "r²SCAN": -1.6, "PBEsol": -1.8, "RPBE": -1.44}, {"member": "N", "r²SCAN": -1.58, "PBEsol": -1.74, "RPBE": -1.39}, {"member": "O", "r²SCAN": -1.95, "PBEsol": -2.16, "RPBE": -1.77}, {"member": "F", "r²SCAN": -2.61, "PBEsol": -2.71, "RPBE": -2.4}, {"member": "Mg", "r²SCAN": -1.27, "PBEsol": -1.42, "RPBE": -1.19}, {"member": "Al", "r²SCAN": -1.11, "PBEsol": -1.25, "RPBE": -1.05}, {"member": "Si", "r²SCAN": -1.49, "PBEsol": -1.72, "RPBE": -1.47}, {"member": "P", "r²SCAN": -2.29, "PBEsol": -2.51, "RPBE": -2.2}, {"member": "S", "r²SCAN": -2.65, "PBEsol": -2.97, "RPBE": -2.52}, {"member": "Cl", "r²SCAN": -2.45, "PBEsol": -2.94, "RPBE": -2.3}, {"member": "Ti", "r²SCAN": -1.18, "PBEsol": -1.34, "RPBE": -1.14}, {"member": "Mn", "r²SCAN": -1.24, "PBEsol": -1.23, "RPBE": -1.09}, {"member": "Co", "r²SCAN": -1.1, "PBEsol": -1.31, "RPBE": -1.07}, {"member": "Ni", "r²SCAN": -1.11, "PBEsol": -1.22, "RPBE": -1.04}, {"member": "Cu", "r²SCAN": -1.14, "PBEsol": -1.25, "RPBE": -1.1}, {"member": "Zn", "r²SCAN": -1.16, "PBEsol": -1.3, "RPBE": -1.14}, {"member": "Mo", "r²SCAN": -1.3, "PBEsol": -1.4, "RPBE": -1.21}, {"member": "Ru", "note": "For Ru in place of Rh, with one Rh vacancy, in the perfect crystal: the final single point at its highest point in any direction is magnetic, which lowers it by 0.15 eV in r²SCAN, and it wasn't relaxed in that state.", "r²SCAN": -1.24, "PBEsol": -1.5, "RPBE": -1.25}, {"member": "Ag", "r²SCAN": -1.39, "PBEsol": -1.52, "RPBE": -1.32}, {"member": "Sn", "r²SCAN": -1.31, "PBEsol": -1.55, "RPBE": -1.33}, {"member": "Ta", "r²SCAN": -1.17, "PBEsol": -1.31, "RPBE": -1.1}, {"member": "W", "r²SCAN": -1.36, "PBEsol": -1.48, "RPBE": -1.27}], "agreement": {"margin": 0.05, "PBEsol against r²SCAN": {"on_each_member's_sign": {"agree": 24, "disagree": 0}, "on_each_pair's_order": {"agree": 234, "disagree": 6, "too_close_to_tell": 36}, "mean_difference": -0.177, "mean_absolute_difference_as_percent_of_the_mean_size": 11.7, "mean_absolute_difference_in_changes_between_members_as_percent_of_their_mean_size": 16.5}, "RPBE against r²SCAN": {"on_each_member's_sign": {"agree": 24, "disagree": 0}, "on_each_pair's_order": {"agree": 236, "disagree": 1, "too_close_to_tell": 39}, "mean_difference": 0.0892, "mean_absolute_difference_as_percent_of_the_mean_size": 6.0, "mean_absolute_difference_in_changes_between_members_as_percent_of_their_mean_size": 13.1}}}]}